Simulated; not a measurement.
{"property": "how strain changes a point defect's energies", "host": "crystalline InGaZnO4 with Ga and Zn ordered", "formula": "InGaZnO4", "defect": "Se on a site of O", "symbol": "Se_O", "method": "Plane-wave PAW DFT, in a supercell of 168 sites with one k-point away from Γ, Gaussian smearing of 0.01 eV and no symmetry, at 0 K and without vibrations, dispersion or spin–orbit coupling. Each charge starts from its own lowest site, structure and spin, which a search of many sites, rebonded shapes and random moves had found in r²SCAN and HSE06, without strain. HSE06 relaxed the atoms to 0.005 eV/Å without strain, and to 0.01 at each strain of the series. DD-r²SCAN and r²SCAN each moved the atoms again, without strain. Each method has its own lattice and elastic constants, and its cutoff's middle is 510 eV in HSE06, 570 eV in DD-r²SCAN and 570 eV in r²SCAN. DD-r²SCAN is a dielectric-dependent global hybrid on r²SCAN, whose 24.7% of exact exchange is the inverse of r²SCAN's optical permittivity. Each relaxed cell was searched for lower electronic states. A strained one starts from the unstrained structure and magnetic order, so another form may come lower under strain. Dipoles come from the stress less the perfect supercell's, averaged over the defect's own symmetry. Charged formation energies have Kumagai and Oba's correction, with r²SCAN's static permittivity and its slope in the strain. Their dipoles take the band edge's own slope, in place of the program's estimated offset.", "known_error": "Against measurements, and as a share of their mean size, HSE06 missed the volumes of 12 dopants in Si, Ge, GaAs and diamond by 20% on average, the pressure shifts of 16 levels in Si, Ge, GaAs and InP by 19%, and the traceless dipoles of 6 defects in Si and diamond by 26%, with every clear sign right. Most of those levels' shifts are largely the band's own. No other host was checked, and so no oxide or nitride.", "definitions": "Strain and stress are positive in tension. The conventional cell's a lies along x and its b in the plane of x and y, and tensors are listed as xx, yy, zz, yz, xz and xy. The elastic dipole is minus the formation energy's slope in the strain, with the atoms' chemical potentials fixed. The relaxation volume is that energy's slope in the pressure, where 1 Å³ is 6.24 meV/GPa. It's the crystal's change of volume at a fixed number of sites. An atom's listed neighbours are only its nearest, and may leave out bonds that are over about a tenth longer. A charged defect's values depend on where its electrons go, and have the Fermi level tied to the valence band's top unless they name the conduction band. Where a strain splits either edge, dipoles and slopes take its mean, while the series takes the highest valence state and the lowest conduction one. Under biaxial strain the crystal is a film on the named plane with a free face, and under uniaxial stress a bar along the named direction with free sides, both by linear elasticity. The values hold only for the printed form and its copies under the host's symmetry. Any form on an unlike site or along an unlike bond wasn't strained, though it can lie close in energy and have slopes of the other sign.", "notes": ["By the search it can also take the charge +4 and +6, at which it wasn't strained."], "host_crystal": {"space_group": "P2/m", "a_b_c_Å": {"HSE06": [5.751, 3.292, 8.862], "DD-r²SCAN": [5.718, 3.272, 8.774], "r²SCAN": [5.758, 3.296, 8.828]}, "β_in_HSE06_degrees": 103.1, "volume_per_atom_Å3": {"HSE06": 11.67, "DD-r²SCAN": 11.42, "r²SCAN": 11.65}, "bulk_modulus_GPa": {"HSE06": 171, "DD-r²SCAN": 189, "r²SCAN": 176}, "elastic_constants_in_HSE06_GPa": {"C11": 278, "C12": 146, "C13": 133, "C15": 8, "C22": 283, "C23": 132, "C25": -10, "C33": 206, "C35": 2, "C44": 73, "C46": -11, "C55": 71, "C66": 66}, "band_gap_eV": {"HSE06": 3.03, "DD-r²SCAN": 4.2, "r²SCAN": 1.79}, "gap_under_pressure_meV_per_GPa": {"HSE06": 23.1, "DD-r²SCAN": 23.0, "r²SCAN": 19.7}, "dipole_to_add_per_unit_charge_for_the_conduction_band_in_HSE06_eV": [6.1, 8.3, 1.0, 0.0, 0.0, 0.0]}, "states": [{"charge": 2, "net_spin_μB": 0, "structure_in_HSE06": {"point_group_within_0.1_Å": "1", "in_words": "One Se has 1 O at 1.80 Å, 1 Zn at 2.33 Å and 2 Ga at 2.42 Å, and lies 0.73 Å from a site of O, which in the perfect crystal has 4 neighbours at a mean 2.04 Å. The host's other largest moves are Zn by 0.93 Å, O by 0.58 Å, O by 0.43 Å and In by 0.39 Å.", "nearest_atoms_Å": ["Se 0.00 0.00 0.00", "O -0.86 -0.01 -1.59", "Zn -2.19 0.04 0.77", "Ga 1.51 1.88 0.09", "Ga 1.53 -1.87 0.13", "O -2.62 1.74 0.22", "In 0.61 0.02 -3.14"]}, "Bader_charges_and_volumes_in_HSE06": "Se +0.05 e and 20.5 Å³; the perfect host's Ga +1.99 e and 8.0 Å³; the perfect host's In +1.98 e and 11.6 Å³; the perfect host's O -1.33 e and 13.1 Å³; the perfect host's Zn +1.35 e and 9.8 Å³", "elastic_dipole_eV": {"HSE06": [19.7, 19.1, 31.7, -0.7, -7.4, -0.3], "DD-r²SCAN": [19.9, 19.1, 31.5, -0.8, -7.6, -0.4], "r²SCAN": [19.4, 18.7, 29.4, -1.1, -7.9, -0.4]}, "relaxation_volume_Å3": {"HSE06": 24.3, "DD-r²SCAN": 21.6, "r²SCAN": 21.9}, "relaxation_volume_with_the_Fermi_level_at_the_conduction_band_Å3": {"HSE06": 31.7, "DD-r²SCAN": 29.0, "r²SCAN": 28.2}, "slopes_of_the_formation_energy": {"meV_per_%_of_biaxial_strain": {"(0 0 1)": {"HSE06": 27, "DD-r²SCAN": 3, "r²SCAN": -12}}, "meV_per_%_of_strain_under_uniaxial_stress": {"[1 0 0]": {"HSE06": -6, "DD-r²SCAN": -15, "r²SCAN": -20}}}}, {"charge": 0, "net_spin_μB": 0, "structure_in_HSE06": {"point_group_within_0.1_Å": "m", "in_words": "One Se has 1 Ga at 2.32 Å and 3 In at 2.52 to 2.53 Å, and lies on a site of O, which in the perfect crystal has 4 neighbours at a mean 2.15 Å. The host's other largest moves are Ga by 0.48 Å and In by 0.30 Å.", "nearest_atoms_Å": ["Se 0.00 0.00 0.00", "Ga 0.04 0.00 -2.32", "In 1.03 -1.75 1.49", "In 1.03 1.74 1.50", "In -2.03 0.00 1.51"]}, "Bader_charges_and_volumes_in_HSE06": "Se -0.86 e and 23.4 Å³", "elastic_dipole_eV": {"HSE06": [16.4, 15.5, 24.1, 0.0, 1.0, 0.0], "DD-r²SCAN": [17.3, 16.4, 26.1, 0.0, 1.0, 0.0], "r²SCAN": [16.4, 15.5, 24.4, 0.0, 0.9, 0.0]}, "relaxation_volume_Å3": {"HSE06": 18.9, "DD-r²SCAN": 18.2, "r²SCAN": 18.2}, "slopes_of_the_formation_energy": {"meV_per_%_of_biaxial_strain": {"(0 0 1)": {"HSE06": -10, "DD-r²SCAN": -17, "r²SCAN": -19}}, "meV_per_%_of_strain_under_uniaxial_stress": {"[1 0 0]": {"HSE06": -7, "DD-r²SCAN": -9, "r²SCAN": -9}}}}], "levels": [{"transition": "(+2/0)", "notes": ["These charges' lowest forms are different centres, on unlike sites. So this level and its shifts hold only if the defect can move from one to the other."], "above_the_valence_band_eV": {"HSE06": 1.21, "DD-r²SCAN": 1.66, "r²SCAN": 0.3}, "growth_of_its_distance_from_the_valence_band_meV_per_GPa": {"HSE06": -17, "DD-r²SCAN": -11, "r²SCAN": -11}, "growth_of_its_distance_from_the_conduction_band_meV_per_GPa": {"HSE06": 40, "DD-r²SCAN": 34, "r²SCAN": 31}}], "agreement_of_the_methods": "Each of the defect's volumes and slopes has 3 methods. Of the 9 that aren't close to zero, they differ on the sign of 1 (the biaxial slope for the charge +2 on (0 0 1)), and their range is a median 24% of the largest size. They agree on the order of the charges' volumes.", "series_in_HSE06": {"hydrostatic_pressure": {"volume_change_%": [-1.5, 0.0, 1.5], "pressure_GPa": [2.68, 0.0, -2.45], "band_gap_eV": [3.092, 3.032, 2.974], "charge_+2": {"change_in_formation_energy_meV": [378, 0, -398], "the_same_at_the_conduction_band_meV": [497, 0, -515], "mean_distance_from_Se_to_its_1_nearest_O_Å": [1.805, 1.805, 1.804]}, "charge_0": {"change_in_formation_energy_meV": [309, 0, -298], "mean_distance_from_Se_to_its_1_nearest_Ga_Å": [2.302, 2.317, 2.334]}, "(+2/0)_between_different_centres_above_the_valence_band_eV": [1.18, 1.214, 1.265]}, "biaxial_strain_on_(0 0 1)": {"strain_%": [-2.0, -1.0, 0.0, 1.0, 2.0], "stress_GPa": [-5.47, -2.64, 0.0, 2.47, 4.77], "volume_change_per_unit_strain": 0.71, "band_gap_eV": [3.303, 3.166, 3.032, 2.904, 2.783], "rise_of_the_valence_top_beyond_its_mean_slope_meV": [0, 0, 0, -1, -5], "charge_+2": {"change_in_formation_energy_meV": [-127, -44, 0, 3, -40], "the_same_at_the_conduction_band_meV": [414, 223, 0, -254, -539], "mean_distance_from_Se_to_its_1_nearest_O_Å": [1.805, 1.804, 1.805, 1.807, 1.806]}, "charge_0": {"change_in_formation_energy_meV": [16, 9, 0, -11, -22], "mean_distance_from_Se_to_its_1_nearest_Ga_Å": [2.357, 2.336, 2.317, 2.303, 2.292]}, "(+2/0)_between_different_centres_above_the_valence_band_eV": [1.286, 1.241, 1.214, 1.208, 1.224]}, "uniaxial_stress_along_[1 0 0]": {"strain_%": [-1.0, 0.0, 1.0], "stress_GPa": [-1.73, 0.0, 1.7], "volume_change_per_unit_strain": 0.24, "band_gap_eV": [3.063, 3.032, 3.002], "charge_+2": {"change_in_formation_energy_meV": [1, 0, -6], "the_same_at_the_conduction_band_meV": [62, 0, -66], "mean_distance_from_Se_to_its_1_nearest_O_Å": [1.806, 1.805, 1.805]}, "charge_0": {"change_in_formation_energy_meV": [6, 0, -8], "mean_distance_from_Se_to_its_1_nearest_Ga_Å": [2.322, 2.317, 2.313]}, "(+2/0)_between_different_centres_above_the_valence_band_eV": [1.217, 1.214, 1.213]}}, "run_times": ["HSE06 relaxation and search for lower states of the perfect supercell, in the DFT code (168 atoms): 39 s on one H100.", "HSE06 relaxation and search for lower states, in the DFT code, 2 runs (168 atoms): 34 to 44 s each on one H200.", "HSE06 relaxations and searches for lower states under strain of the perfect supercell, in the DFT code, 3 runs (168 atoms): 62 to 110 s each on one H200.", "HSE06 relaxations and searches for lower states under strain, in the DFT code, 2 runs (168 atoms): 262 to 270 s each on one H200.", "DD-r²SCAN relaxation and search for lower states of the perfect supercell, in the DFT code (168 atoms): 48 s on one H200.", "DD-r²SCAN relaxation and search for lower states, in the DFT code, 2 runs (168 atoms): 48 to 54 s each on one H200.", "r²SCAN relaxation and search for lower states of the perfect supercell, in the DFT code (168 atoms): 88 s on 16 vCPUs (AMD EPYC).", "r²SCAN relaxation and search for lower states, in the DFT code, 2 runs (168 atoms): 130 to 147 s each on 16 vCPUs (AMD EPYC)."]}